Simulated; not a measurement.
{"film": "amorphous InGaZnO₄ of low density (5.24 g/cm³)", "defect": "an oxygen vacancy", "series": "Oxygen vacancies in amorphous InGaZnO₄ of low density (5.24 g/cm³), from site to site", "method": "Plane-wave PAW DFT in our DFT code, at the one k-point (¼, ¼, ¼) and at the film's own fixed lattice. r²SCAN found the structures, with the middle of a smooth cutoff at 330 eV in the searches and then at 540 eV. HSE06, DD-PBE0 and HISS are single points at those structures, at 510 eV. DD-PBE0 has 1/ε∞ = 0.307 of exact exchange, by the film's calculated ε∞, and HISS is a double range-separated hybrid. An even number of electrons was relaxed without spin, and then tested for a lower magnetic state in r²SCAN, but in the hybrids only at saddles with a narrow gap. \"HSE06, relaxed\" is no single point, but has each structure converged again in HSE06. At each charge DFT relaxed starting structures about the site, and for a full shell that stayed there a learned potential proposed more. The lowest form at the site was taken, which needn't be the lowest in the cell. Where hops were searched, it then settled, step by step, into any lower minimum that it reaches with its electrons kept, either over less than 0.2 eV or, if that minimum is no hop away, by a way no higher than its lowest hop. Values are for the settled form unless they say otherwise. A vacancy lies at that O site of the perfect film which is left over when all O are matched to those by the least movement, so it can move while trapped electrons stay on some of the same metals. An ionised one often settles at another site, and its main level then includes that move. Annealing, which wasn't done, would let an ionised one find lower sites and the glass close up further about it, and so raise its levels. A hop moves an O or H by over 1.5 Å to another site, or changes what an H is bonded to. It keeps any trapped electrons at every minimum and saddle on its way, and in r²SCAN has a barrier back of at least 0.15 eV. Its barrier is r²SCAN's highest saddle over the start, with no zero-point energy or correction for images. Where it has several, those within 0.1 eV of that one were tested too, and some lower ones, as where its prefactor is large. Its rate adds the waiting time over any of them that lengthens the wait by a quarter or more in some method. An untested one may still be the slowest. A rate is along that one way, and counts no time in any minimum but the start. A hop's end may fall further. A single hop may be undone, so these aren't the activation energies of diffusion. Climbing-image nudged elastic bands (NEBs) ran towards the likeliest neighbouring minima. A saddle was sought at each hump, and any that converged was relaxed down both sides, until saddles, or NEBs with no hump, joined the two ends, or a few rounds had run. The lowest hops found are given, with each sort of end in turn. Rates are from harmonic transition-state theory with quantum modes and no thermal expansion, times Skodje and Truhlar's tunnelling factor for a parabolic barrier. A prefactor is one saddle's rate divided by exp(−barrier/kT), so it includes the zero-point energy, which the barrier leaves out. Every method's rate has r²SCAN's prefactor, in which any other mode within 15 cm⁻¹ of zero counts as 15. The modes are the whole cell's, at the lower cutoff. Structures and charges are r²SCAN's. In, Ga and Zn count as bonded to O within 2.65, 2.35 and 2.5 Å, and to H within 2.45, 2.2 and 2.25. A bond to O is broken or made if it passes that by 0.15 Å on both sides. Coordinates are in Å from the O, the vacant site, the H or the middle of two H.", "film's_making": "The film is modelled by 8 cubic, periodic and stoichiometric cells of 168 atoms, with no surface and no hydrogen of their own. A learned potential cooled each from a melt, at 10 K/ps from 1,900 to 700 K, in a swollen box that it then released, which left it less dense, with wider voids. r²SCAN relaxed the cells to zero pressure, though a cube keeps a shear stress of about 1 GPa, and aged them: it put a vacancy (neutral, and +2) or a proton at each O, or a hydride beside each metal atom, relaxed, undid that and relaxed again, and kept any form that was over 0.04 eV lower with no O–O or metal–metal bond. A wider search can still find lower ones. A sputtered or ALD film isn't made so, and its structure may differ.", "known_errors": "At 34 sites r²SCAN's search was repeated with twice the effort and another seed. Of their 50 lowest barriers, 37 stayed within 0.05 eV. The rest moved by a median of 24%, and three several-fold, mostly as the defect began in another form. At the full cutoff and with opposite finite differences, 12 hops' r²SCAN prefactors moved by 0.08 of a decade (root mean square; 20%), but the harmonic approximation itself wasn't tested. Converged again in cells eight times as large, in r²SCAN at the lower cutoff, 61 barriers moved by 0.10 eV (root mean square; 12% of their mean), and most where the defect rearranges the film widely. Nine more had saddles whose filled level lay over r²SCAN's conduction edge or within 0.3 eV of it, and at least four of those ionised. Even with their electrons kept at the defect, the nine fell by 25% on average (17% in HSE06 at those structures), and two by over 75%. At the same structures, 31 r²SCAN barriers differed in VASP by 0.05 eV (root mean square; 6%). Against the RPA at the same structures, 36 barriers of defects with H were on average 12% lower in r²SCAN, and 7 to 8% in HSE06 and DD-PBE0, while HISS's scattered by 12%. For 24 of bare vacancies, the root mean square difference was 5% in HSE06 and DD-PBE0, 10% in r²SCAN and 14% in HISS. ", "lab_check": "We found no measured barrier or rate that is known to be this defect's, so these values are unchecked. Models of films' anneals and transistors' drift that were built on like calculations have missed their tests against measurements.", "cell": {"atoms": "In24 Ga24 Zn24 O96", "side_Å": 13.49, "film's_density_g/cm³": 5.24}, "site": "cell 6, site 162 (InZn2), an O that was chosen at random, apart from its cell's others", "charges": [{"charge": "+2", "start": {"vacant_O_site_in_the_perfect_film": {"its_metals_(and_how_many_O_each_has)": "Zn at 1.89 Å (4 O), Zn at 1.99 Å (4 O), In at 2.08 Å (5 O)", "Bader_charge_e": -1.24, "electron's_potential_energy_over_the_mean_at_O_eV": 0.58}}, "search": "11 relaxations at neighbouring places, 26 NEBs and 40 saddles, after pooling with another search in this cell", "hops": [{"hop": "the vacancy moves", "saddles_on_the_way": 3, "film's_change": {"furthest_move": "O by 2.42 Å", "move_over_0.5_Å": "10 O, 5 In, 3 Zn and 1 Ga", "bonds_broken": "8 In–O, 1 Ga–O and 3 Zn–O", "bonds_made": "7 In–O, 2 Ga–O and 5 Zn–O"}, "saddle": {"its_unstable_mode_moves_most": "O", "moving_O's_metals": "In at 2.13 Å (5 O), In at 2.15 Å (6 O), In at 2.38 Å (6 O)", "atoms_within_3.5_Å_of_the_moving_O_xyz": "O 0.00 0.00 0.00; In -0.63 1.43 -1.44; In 0.26 -1.75 -1.22; In 0.12 1.65 1.71; Ga 2.10 -0.80 1.14; O 0.61 2.54 -0.17; O 1.05 -0.13 2.43; O -1.05 -0.55 -2.41; O 1.81 -2.30 0.06; O 2.90 0.85 0.47; In -2.78 -0.62 -1.26; O -2.68 1.44 -1.03; O 1.67 -0.74 -2.68; In 2.79 0.62 -1.57; O -1.97 -2.54 -0.70", "imaginary_wavenumber_cm⁻¹": 92}, "end": {"metals_about_the_emptied_site": "In3"}, "end_over_the_start_eV": {"r²SCAN": -0.16, "HSE06": -0.11, "DD-PBE0": -0.14, "HISS": -0.12, "HSE06, relaxed": -0.08}, "barrier_eV": {"r²SCAN": 1.12, "HSE06": 1.22, "DD-PBE0": 1.25, "HISS": 1.38, "HSE06, relaxed": 1.25}, "barrier's_range_across_methods": {"eV": 0.26, "percent_of_their_mean": 21}, "repeats": [{"method": "Exact exchange with RPA correlation in our DFT code, on r²SCAN's orbitals, with a screening cutoff of 200 eV and at the same k-point and structures. The program warns of so coarse a mesh, but in one InGaZnO₄ cell a 2×2×2 one moved a level and two barriers by under 0.01 eV (about 1% of a barrier).", "barrier_eV": 1.1}], "zero-point_change_eV": -0.03, "rates": {"100 °C": {"prefactor_THz": 2.4, "log10_of_the_rate_per_second": {"r²SCAN": -2.8, "HSE06": -4.1, "DD-PBE0": -4.5, "HISS": -6.3, "HSE06, relaxed": -4.6}, "range_in_decades": 3.5}, "250 °C": {"prefactor_THz": 2.1, "log10_of_the_rate_per_second": {"r²SCAN": 1.5, "HSE06": 0.6, "DD-PBE0": 0.3, "HISS": -1.0, "HSE06, relaxed": 0.2}, "range_in_decades": 2.5}, "400 °C": {"prefactor_THz": 2.0, "log10_of_the_rate_per_second": {"r²SCAN": 3.9, "HSE06": 3.2, "DD-PBE0": 2.9, "HISS": 2.0, "HSE06, relaxed": 2.9}, "range_in_decades": 1.9}}}, {"hop": "the vacancy moves", "saddles_on_the_way": 5, "film's_change": {"furthest_move": "O by 2.90 Å", "move_over_0.5_Å": "7 O, 2 Ga, 1 In and 4 Zn", "bonds_broken": "4 In–O, 2 Ga–O and 3 Zn–O", "bonds_made": "3 In–O, 3 Ga–O and 4 Zn–O"}, "saddle": {"its_unstable_mode_moves_most": "O", "moving_O's_metals": "Zn at 1.80 Å (4 O), Zn at 1.96 Å (4 O), In at 2.17 Å (5 O)", "atoms_within_3.5_Å_of_the_moving_O_xyz": "O 0.00 0.00 0.00; Zn -0.95 -1.53 0.09; Zn 1.70 0.21 0.95; In -1.56 1.34 -0.70; O -1.90 -0.44 -1.92; O -0.08 2.74 -0.36; O 2.72 0.21 -0.94; Ga 1.91 -0.99 -1.98; O -0.68 -2.30 2.07; O 1.94 1.94 1.80; O 2.08 -1.14 2.27; O 0.73 -0.51 -3.24; Ga 0.61 3.09 1.31", "imaginary_wavenumber_cm⁻¹": 75}, "end": {"metals_about_the_emptied_site": "InGa2Zn"}, "end_over_the_start_eV": {"r²SCAN": 1.32, "HSE06": 1.36, "DD-PBE0": 1.38, "HISS": 1.47}, "barrier_eV": {"r²SCAN": 1.55, "HSE06": 1.56, "DD-PBE0": 1.57, "HISS": 1.59, "HSE06, relaxed": 1.58}, "barrier's_range_across_methods": {"eV": 0.04, "percent_of_their_mean": 2}, "zero-point_change_eV": 0.0, "rates": {"100 °C": {"prefactor_THz": 3.9, "log10_of_the_rate_per_second": {"r²SCAN": -8.4, "HSE06": -8.5, "DD-PBE0": -8.6, "HISS": -8.8, "HSE06, relaxed": -8.8}, "range_in_decades": 0.5}, "250 °C": {"prefactor_THz": 4.3, "log10_of_the_rate_per_second": {"r²SCAN": -2.3, "HSE06": -2.4, "DD-PBE0": -2.5, "HISS": -2.7, "HSE06, relaxed": -2.6}, "range_in_decades": 0.3}, "400 °C": {"prefactor_THz": 4.4, "log10_of_the_rate_per_second": {"r²SCAN": 1.0, "HSE06": 0.9, "DD-PBE0": 0.9, "HISS": 0.8, "HSE06, relaxed": 0.8}, "range_in_decades": 0.3}}, "notes": ["At the end, relaxing in HSE06 led to another structure, with a move of 0.5 Å, so that has no value."]}, {"hop": "the vacancy moves", "saddles_on_the_way": 2, "film's_change": {"furthest_move": "O by 1.69 Å", "move_over_0.5_Å": "9 O, 3 In and 4 Zn", "bonds_broken": "4 In–O, 1 Ga–O and 4 Zn–O", "bonds_made": "3 In–O, 2 Ga–O and 6 Zn–O"}, "saddle": {"its_unstable_mode_moves_most": "O", "moving_O's_metals": "In at 2.00 Å (5 O), Zn at 2.02 Å (4 O), Zn at 2.37 Å (5 O)", "atoms_within_3.5_Å_of_the_moving_O_xyz": "O 0.00 0.00 0.00; In -1.75 0.96 -0.12; Zn 1.88 -0.67 0.37; Zn -0.86 -2.14 -0.56; Ga 0.98 2.03 1.20; O 2.43 0.94 1.19; O -0.67 2.19 1.91; O -1.63 -1.40 -2.18; O 2.82 -0.85 -1.37; O -0.61 -2.97 1.35; O 0.96 -3.08 -0.93; O 2.22 -2.09 1.64", "imaginary_wavenumber_cm⁻¹": 176}, "end": {"metals_about_the_emptied_site": "In2Ga"}, "end_over_the_start_eV": {"r²SCAN": 1.39, "HSE06": 1.37, "DD-PBE0": 1.42, "HISS": 1.53, "HSE06, relaxed": 1.39}, "barrier_eV": {"r²SCAN": 1.58, "HSE06": 1.56, "DD-PBE0": 1.6, "HISS": 1.73, "HSE06, relaxed": 1.6}, "barrier's_range_across_methods": {"eV": 0.17, "percent_of_their_mean": 11}, "zero-point_change_eV": -0.04, "rates": {"100 °C": {"prefactor_THz": 21.0, "log10_of_the_rate_per_second": {"r²SCAN": -8.0, "HSE06": -7.7, "DD-PBE0": -8.3, "HISS": -10.1, "HSE06, relaxed": -8.2}, "range_in_decades": 2.4}, "250 °C": {"prefactor_THz": 18.0, "log10_of_the_rate_per_second": {"r²SCAN": -1.9, "HSE06": -1.7, "DD-PBE0": -2.2, "HISS": -3.4, "HSE06, relaxed": -2.1}, "range_in_decades": 1.7}, "400 °C": {"prefactor_THz": 17.0, "log10_of_the_rate_per_second": {"r²SCAN": 1.4, "HSE06": 1.6, "DD-PBE0": 1.2, "HISS": 0.3, "HSE06, relaxed": 1.3}, "range_in_decades": 1.3}}}]}, {"charge": "0", "start": {"vacant_O_site_in_the_perfect_film": {"its_metals_(and_how_many_O_each_has)": "Zn at 1.89 Å (4 O), Zn at 1.99 Å (4 O), In at 2.08 Å (5 O)", "Bader_charge_e": -1.24, "electron's_potential_energy_over_the_mean_at_O_eV": 0.58}, "trapped_electrons": {"of_the_highest_filled_level": "In with 3 O has 28% (and gains 0.77 e), Zn with 3 O has 20% (and gains 0.35 e)", "closest_of_those_metals": "In–Zn at 2.65 Å, against 3.11 in the perfect film"}}, "search": "12 relaxations at neighbouring places, 11 NEBs and 12 saddles", "ionising": "It can give electrons to the conduction band. In r²SCAN the lowest such way found has its top 1.77 eV over the start. That is only an upper bound, and has no rate, since the band lies well over its true edge at this k-point.", "hops": [{"hop": "the vacancy moves", "saddles_on_the_way": 2, "at_the_highest": "a rearrangement on the way", "film's_change": {"furthest_move": "O by 2.24 Å", "move_over_0.5_Å": "1 O, 1 Zn and 1 In", "bonds_broken": "1 In–O and 1 Ga–O", "bonds_made": "1 In–O and 2 Zn–O"}, "saddle": {"its_unstable_mode_moves_most": "O", "moving_O's_metals": "In at 2.05 Å (4 O), Zn at 2.06 Å (4 O), Ga at 2.17 Å (4 O)", "atoms_within_3.5_Å_of_the_moving_O_xyz": "O 0.00 0.00 0.00; In -1.63 0.92 -0.83; Zn 1.95 -0.56 0.35; Ga 0.70 1.94 0.67; Zn -0.95 -2.21 -0.70; O 2.23 1.11 1.26; O -0.56 2.45 1.87; O -1.64 -1.35 -2.31; O 2.74 -0.79 -1.49; O -0.65 -3.01 1.20; O 0.88 -3.10 -1.11; O 2.25 -2.16 1.42", "imaginary_wavenumber_cm⁻¹": 146}, "end": {"trapped_electrons": {"of_the_highest_filled_level": "In with 4 O has 19% (and gains 0.64 e), Ga with 3 O has 13% (and gains 0.45 e)", "closest_of_those_metals": "In–Ga at 2.58 Å, against 2.88 in the perfect film"}, "metals_about_the_emptied_site": "In2Ga"}, "end_over_the_start_eV": {"r²SCAN": 0.34, "HSE06": 0.38, "DD-PBE0": 0.39, "HISS": 0.43, "HSE06, relaxed": 0.37}, "barrier_eV": {"r²SCAN": 0.87, "HSE06": 0.94, "DD-PBE0": 0.99, "HISS": 1.09, "HSE06, relaxed": 0.93}, "barrier's_range_across_methods": {"eV": 0.22, "percent_of_their_mean": 23}, "repeats": [{"method": "Exact exchange with RPA correlation in our DFT code, on r²SCAN's orbitals, with a screening cutoff of 200 eV and at the same k-point and structures. The program warns of so coarse a mesh, but in one InGaZnO₄ cell a 2×2×2 one moved a level and two barriers by under 0.01 eV (about 1% of a barrier).", "barrier_eV": 0.96}], "zero-point_change_eV": -0.06, "other_saddles_that_slow_it": [{"over_r²SCAN's_highest_eV": {"r²SCAN": -0.08, "HSE06": 0.07, "DD-PBE0": 0.2, "HISS": 0.28}, "imaginary_wavenumber_cm⁻¹": 68, "zero-point_change_eV": -0.06, "prefactor_THz": {"100 °C": 200.0, "250 °C": 160.0, "400 °C": 150.0}}], "rates": {"100 °C": {"prefactor_THz": 370.0, "log10_of_the_rate_per_second": {"DD-PBE0": -1.7}}, "250 °C": {"prefactor_THz": 310.0, "log10_of_the_rate_per_second": {"DD-PBE0": 2.8}}, "400 °C": {"prefactor_THz": 280.0, "log10_of_the_rate_per_second": {"DD-PBE0": 5.3}}}, "notes": ["Its rates count the other saddle given too, while the barrier and the prefactor beside them are those of r²SCAN's highest alone. A height over it is from single points at both saddles, as the search left them, with spin tested only at a narrow gap.", "It has no rate in r²SCAN, HSE06, HISS and relaxed HSE06, where at another of its saddles the highest filled level lies over the conduction edge or within 0.3 eV of it."]}]}], "note_on_the_runs": "A run of rough relaxations has up to four, with the time of all and the steps of the longest.", "run_times": ["rough r²SCAN relaxations of a search, in our DFT code, 6 runs (167 atoms): 304 to 609 s each on 8 vCPUs (AMD EPYC).", "rough r²SCAN bands, with their saddles and descents, in our DFT code, 37 runs (167 atoms): 176 to 1,767 s each on 8 vCPUs (AMD EPYC, AMD EPYC 9755).", "a rough r²SCAN saddle and its descents, in our DFT code, 2 runs (167 atoms): 392 to 491 s each on 4 vCPUs (AMD EPYC 9755).", "r²SCAN saddle search and single point, in our DFT code, 5 runs (167 atoms): 314 to 579 s each on 8 vCPUs (AMD EPYC, AMD EPYC 9755).", "single points in HSE06, DD-PBE0, HISS, with the search for lower states, in our DFT code, 7 runs (167 atoms): 40 to 110 s each on one H200.", "HSE06 saddle search and single point, in our DFT code, 3 runs (167 atoms): 34 to 40 s each on one H200.", "r²SCAN relaxation and single point, in our DFT code, 4 runs (167 atoms): 229 to 340 s each on 8 vCPUs (AMD EPYC).", "HSE06 relaxation and single point, in our DFT code, 4 runs (167 atoms): 22 to 32 s each on one H200.", "the whole cell's rough r²SCAN force constants, by finite differences, in our DFT code, 3 runs (167 atoms): 188 to 190 s each on one H100.", "the whole cell's rough r²SCAN force constants, by finite differences, in our DFT code, 4 runs (167 atoms): 177 to 202 s each on one H200.", "single points in HSE06, DD-PBE0, HISS, with the search for lower states, in our DFT code (167 atoms): 46 s on one H100.", "HSE06 saddle search and single point, in our DFT code (167 atoms): 38 s on one H100.", "single point with r²SCAN, then the RPA, in our DFT code (167 atoms): 350 s on one H100.", "single point with r²SCAN, then the RPA, in our DFT code, 3 runs (167 atoms): 111 to 115 s each on one H200.", "single points in r²SCAN, HSE06, DD-PBE0, HISS, with the search for lower states, in our DFT code, 4 runs (167 atoms): 42 to 134 s each on one H100."]}